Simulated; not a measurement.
{"formula": "PbBiO2At", "space_group": "I4mm", "property": "effective masses", "method": {"name": "r²SCAN without spin–orbit coupling or phonons, as the bare bands' conductivity masses, averaged over each edge's carriers at 300 K", "program": "The DFT code and BoltzTraP2 26.3.1"}, "notes": ["A carrier's mass is the harmonic mean over directions.", "The distance to the next band is the least at one k-point, among the states within 0.1 eV of the edge.", "Spin–orbit coupling on its heavy atoms can change the masses markedly.", "Values are capped at 50 mₑ. A heavier mass is only rough, and the interpolation's noise can make it far too light.", "Coordinates of k are in the reciprocal axes of the conventional cell.", "The remaining notes are on the crystal's structure and ground state.", "Nearly all the compounds of At from which the hull is built are copies of like elements' compounds, so a missing competing phase is likelier than usual.", "Spin–orbit coupling, left out unless a result names it, is strong in At. In our r²SCAN tests it raised four astatides' formation energies by 0.2 eV per At atom, lowered KAtF₄'s by as much, and narrowed the astatides' gaps by up to 0.9 eV.", "The ground state's two gaps alone don't show whether spin–orbit coupling has inverted the bands.", "The gap in r²SCAN is typically 20 to 30% too narrow, by our tests.", "With spin–orbit coupling a gap in r²SCAN is usually too narrow, unless the bands are inverted, so it needn't be nearer the real one than the gap without."], "caution": "Some of these results are doubtful; see the notes after them.", "values": {"electron_mass_mₑ": 0.32, "electron_masses_by_direction_mₑ": {"in the ab plane": 0.21, "along c": 5.0}, "electron_density_of_states_mass_mₑ": 0.56, "effective_density_of_conduction_states_at_300_K_per_cm3": 1e+19, "conduction_bottom_at": "Γ", "distance_to_the_next_conduction_band_eV": 1.94, "hole_mass_mₑ": 0.62, "hole_masses_by_direction_mₑ": {"in the ab plane": 0.41, "along c": "over 50"}, "hole_density_of_states_mass_mₑ": 3.7, "effective_density_of_valence_states_at_300_K_per_cm3": 1.8e+20, "valence_top_at": "zone-boundary point k = (0.5, 0, 0.5)", "distance_to_the_next_valence_band_eV": 0.5}, "structure": {"cell": {"a": 4.056, "c": 14.26}, "sites": [["Pb", "2a", 0, 0, 0], ["Bi", "2a", 0, 0, 0.3339], ["O", "4b", 0, 0.5, 0.4083], ["At", "2a", 0, 0, 0.6745]], "relaxed_in": "r²SCAN", "starting_structure": "a guess, made by putting other elements into another crystal's structure, with its cell estimated from like compounds, by learned potentials and a fit to DFT's volumes"}, "ground_state": {"method": "r²SCAN", "program": "dft", "energy_above_hull_meV_per_atom": 0, "magnetic_order": "none"}, "notes_on_the_results": {"notes": ["Holes, whose edge lies at the zone-boundary point k = (0.5, 0, 0.5): 0.41 mₑ in the ab plane and 170 along c, with a harmonic mean of 0.62. Their density-of-states mass, with all bands and valleys, is 3.73 mₑ. At the edge's own wavevector, the next band lies 0.77 eV lower. Among the states within 0.1 eV of the edge, that vertical distance falls to about 0.50 eV.", "With spin–orbit coupling the conduction bottom is at a point near k = (0.04, 0.04, 1), so the electrons' masses may differ from these."], "on_the_method": {"known_error": "Spin–orbit coupling takes much of this crystal's gap, so these masses can be far off, which our tests don't cover."}}, "run_times": {"this_property": ["r²SCAN single point with band energies, 7 runs (5 atoms, 72 k-points): from 6 s (bands at 1 k-point) to 46 s (bands at 252 k-points) on 4 vCPUs (Intel Xeon), summing to 3.5 min.", "BoltzTraP2, band interpolation and Boltzmann transport (5 atoms, 3 bands, 700 irreducible k-points): 21 s on 4 vCPUs (AMD EPYC).", "Together these used 16 vCPU-minutes."]}}